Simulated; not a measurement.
{"series": "Local modes of Si_Al–H_i(0) across hosts", "what_changes": "the host", "about": "These values are gathered from the members' own records, and the series may have further members that aren't given here. A pair of members is compared in the methods that have both. The methods disagree on it if two put it in opposite orders, each by more than any stated margin, and it's otherwise too close to tell if one is within that margin. Signs are counted likewise. A percentage is null where the mean size is within the margin. Agreement between methods doesn't show that they're right.", "quantities": [{"quantity": "the harmonic wavenumber of the highest local vibrational mode of the defect's light atoms and their neighbours, in cm⁻¹", "methods_and_checks": ["Plane-wave PAW DFT in VASP, by finite displacements, in cells of 64 to 224 sites. Each method relaxes the defect itself, on one fixed lattice. A mode counts as local only outside the host's phonon bands, so a defect with none may still vibrate faster than one whose mode lies in a gap between them. Another method's value is for the mode that is highest in r²SCAN, though it may not be that method's own highest. It's r²SCAN's value times their ratio, which may be from a smaller cell or fewer k-points. A small v is a vacancy. For modes of H, r²SCAN passed a check against 43 measured lines, mostly stretches, in Si, Ge, III–V and II–VI compounds and oxides. Taking the anharmonic fundamental where one is given, it was 3.3% off on average and 12% at worst, and its changes between defects in one host were 15% off, with the right sign in all 61 that were over 3%. Ten of those stretches have only a harmonic value, which was 5% too high on average. With the same anharmonic shifts, HSE06 was about 4% off (mostly too high), PBEsol 6% (mostly too low) and RPBE 3%."], "members": [{"member": "rhombohedral LaAlO₃", "note": "In r²SCAN it lies 105% above the host's phonon bands. The light atom with the largest share is H (99%), which is nearest to Al at 1.84 Å and O at 1.99 Å. It's sensitive to the cell's size.", "r²SCAN": 1569.0, "PBEsol": 1554.0, "RPBE": 1571.0}, {"member": "zinc-blende AlAs", "note": "In r²SCAN it lies 345% above the host's phonon bands. The light atom with the largest share is H (97%), which is nearest to Si at 1.54 Å.", "r²SCAN": 1795.0, "HSE06": 1766.0, "PBEsol": 1640.0, "RPBE": 1695.0}, {"member": "α-Al₂O₃", "note": "In r²SCAN it lies 216% above the host's phonon bands. The light atom with the largest share is H (97%), which is nearest to Si at 1.39 Å. Its form may be metastable in r²SCAN.", "r²SCAN": 2769.0, "HSE06": 2782.0, "PBEsol": 2542.0, "RPBE": 2584.0}, {"member": "θ-Al₂O₃", "note": "In r²SCAN it lies 133% above the host's phonon bands. The light atom with the largest share is H (98%), which is nearest to Si at 1.50 Å and Al at 1.69 Å.", "r²SCAN": 2223.0, "HSE06": 2207.0, "PBEsol": 2138.0, "RPBE": 2192.0}], "agreement": {"margin": 10.0, "all methods": {"on_each_member's_sign": {"agree": 4, "disagree": 0}, "on_each_pair's_order": {"agree": 6, "disagree": 0}}, "PBEsol against r²SCAN": {"on_each_member's_sign": {"agree": 4, "disagree": 0}, "on_each_pair's_order": {"agree": 6, "disagree": 0}, "mean_difference": -120.0, "mean_absolute_difference_as_percent_of_the_mean_size": 5.8, "mean_absolute_difference_in_changes_between_members_as_percent_of_their_mean_size": 17.5}, "RPBE against r²SCAN": {"on_each_member's_sign": {"agree": 4, "disagree": 0}, "on_each_pair's_order": {"agree": 6, "disagree": 0}, "mean_difference": -78.5, "mean_absolute_difference_as_percent_of_the_mean_size": 3.8, "mean_absolute_difference_in_changes_between_members_as_percent_of_their_mean_size": 15.6}, "HSE06 against r²SCAN": {"on_each_member's_sign": {"agree": 3, "disagree": 0}, "on_each_pair's_order": {"agree": 3, "disagree": 0}, "mean_difference": -10.7, "mean_absolute_difference_as_percent_of_the_mean_size": 0.9, "mean_absolute_difference_in_changes_between_members_as_percent_of_their_mean_size": 4.3}}}]}